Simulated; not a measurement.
{"subject": "a clean grain boundary", "material": "MoP (WC type)", "boundary": "(32-51) twin boundary", "method": "Plane-wave PAW DFT in our DFT code, at 0 K, without vibrations or spin–orbit coupling. The cell is a periodic bicrystal of 76 atoms, with two equivalent boundaries about 12 Å apart. r²SCAN relaxed its atoms (to 0.01 eV/Å, from a shaken start in place of the program's test for saddles) and its third vector, with the other two held at r²SCAN's bulk lattice. The boundary's energy is the bicrystal's excess over the perfect crystal, on the same k-points in the plane. The work of separation is the energy to part one boundary into two faces in the same repeat, so it has no plastic work and no larger reconstruction. The faces are as the cut leaves them, and may keep part of the boundary. r²SCAN relaxed the faces on a coarser mesh, and their energy is on the bicrystal's. The values in PBEsol and RPBE are single points on r²SCAN's structures, scaled evenly to each method's own bulk volume. The bicrystal's mesh has 72 k-points, a Gaussian smearing of 0.15 eV is extrapolated to none, and the smooth cutoff's middle is 450 eV in r²SCAN, 450 eV in PBEsol and 450 eV in RPBE. The search for lower electronic states was on for these energies.", "search": "Potentials only proposed the structures. 1,585 trials, many with annealing, varied the grains' slide and the boundary's number of atoms, in repeats of up to 2 coincidence cells, at the crystal's own composition. Most ran on the learned potential NEP89, and the learned potential PET-MAD ranked the best. The first two searches, which were independent, ended on the same energy. r²SCAN relaxed 6 candidates, and this is the lowest that ended soundly, or the simplest within 0.003 J/m² plus 0.7% of it. The cut is the weakest that the potential found among 72 flat and wavy ones, with the two weakest compared in r²SCAN.", "lab_check": "Our energies of conducting compounds' boundaries have no lab check, as we found no usable measurement.", "our_tests": "These are of samples from all our crystals. Of 62 boundaries searched again, about three times as long and from other seeds, 4 fell by 3 to 5% in energy and no other by over 1%. In 30, grains 1.7 times as thick changed the energy by 1.3% on average (at most 6.5%), and the excess volume by 0.03 Å (10% of its mean). Relaxing 13 again, with no symmetry and the program's own tolerances and test for saddles, left 12 within 0.5%, while one grain of the other transformed. On six, VASP's r²SCAN was within 3% of our DFT code's in the work of separation, and in the energy within 4%, or 0.003 J/m² for a twin of 0.02.", "doubts": ["Its work of separation is an upper bound, as a larger repeat or a further search may find a weaker cut."], "geometry": {"relation": "The upper grain is the lower one turned by 180° about the boundary's normal.", "disorientation_deg": 52, "lower_grain's_directions": {"x": "[1-10-1]"}, "r²SCAN_lattice_constants_A": [3.235, 3.235, 3.181], "in_series": ["twins by 180° about the boundary's normal"]}, "boundary_energy_J_m2": {"r²SCAN": 1.886, "PBEsol": 1.921, "RPBE": 1.692}, "work_of_separation_J_m2": {"r²SCAN": 3.18, "PBEsol": 3.57, "RPBE": 2.65}, "agreement": "The methods agree on the sign of the boundary's energy, and span 12% of r²SCAN's value. The methods agree on the sign of the work of separation, and span 29% of r²SCAN's value.", "r²SCAN_plain_faces": {"about": "r²SCAN relaxed the perfect crystal's slab, 14 Å thick or more and in its smallest repeat, at the flat cut on this plane that the potential found weakest. Where the grains' planes differ, it's the mean of their two slabs. The work to those faces is the work of that cleaving less the boundary's energy.", "work_of_cleaving_the_perfect_crystal_J_m2": 5.06, "work_of_separation_to_those_faces_J_m2": 3.17}, "r²SCAN_form": {"about": "A bond joins unlike atoms within 3.07 Å, so any between like atoms go uncounted. An atom is disturbed if its nearest shells, of twelve or more atoms, lie, as a root mean square, over a tenth of the shortest bond from their places in either grain. A hole's radius is the distance from its middle to the nearest nucleus. Counts are for one boundary.", "excess_volume_A3_per_A2": 0.3, "repeat_in_coincidence_cells": 1, "repeat's_area_A2": 45.8, "the_boundary's_plane_is": "no mirror or glide plane", "disturbed_atoms_per_nm2": 43.7, "net_bonds_missing_per_nm2": 10.9, "bonds_cut_in_separation_per_nm2": 13.1, "shortest_distances_A": {"bicrystal": {"Mo–Mo": 2.61, "Mo–P": 2.27, "P–P": 2.5}, "bulk": {"Mo–Mo": 3.18, "Mo–P": 2.45, "P–P": 3.18}}, "roomiest_hole's_radius_A": {"bicrystal": 2.27, "bulk": 2.03}}, "r²SCAN_sites": {"about": "The 12 most disturbed of the boundary's unlike sites, and then the bulk's.", "columns": ["element", "height_over_the_boundary_A", "in_each_repeat", "bonds", "shortest_bond_A", "mean_bond_A", "voronoi_volume_A3", "bader_charge_e"], "rows": [["P", -0.23, 1, 4, 2.27, 2.4, 17.9, -0.64], ["Mo", -0.68, 1, 5, 2.37, 2.52, 15.4, 0.65], ["P", 0.79, 1, 5, 2.43, 2.52, 15.0, -0.64], ["P", -0.92, 1, 5, 2.27, 2.37, 13.8, -0.74], ["Mo", 0.38, 1, 5, 2.27, 2.45, 15.1, 0.69], ["Mo", -1.33, 1, 6, 2.38, 2.47, 15.3, 0.8], ["Mo", 0.88, 1, 5, 2.38, 2.47, 16.8, 0.78], ["P", -1.25, 1, 5, 2.47, 2.55, 16.4, -0.67], ["Mo", 1.76, 1, 5, 2.27, 2.38, 14.4, 0.75], ["P", 1.41, 1, 5, 2.37, 2.45, 16.6, -0.76], ["P", -1.92, 1, 6, 2.37, 2.49, 15.3, -0.8], ["P", 2.08, 1, 7, 2.38, 2.49, 13.6, -0.92], ["Mo", "bulk", null, 6, 2.45, 2.45, 14.4, 0.81], ["P", "bulk", null, 6, 2.45, 2.45, 14.4, -0.81]]}, "r²SCAN_other_forms": [{"repeat_in_coincidence_cells": 2, "boundary_energy_J_m2": 1.961, "excess_volume_A3_per_A2": 0.27}, {"repeat_in_coincidence_cells": 2, "boundary_energy_J_m2": 1.969, "excess_volume_A3_per_A2": 0.28}], "r²SCAN_structure": {"about": "The relaxed bicrystal, in Cartesian Å. One boundary lies at z = 12.27, and the other at about 0.", "cell": [[6.444, 0.0, 0.0], [0.705, 7.103, 0.0], [0.0, 0.0, 24.543]], "atoms": ["Mo 3.87 6.63 0.38", "P 4.90 4.34 0.79", "Mo 2.43 3.91 0.88", "P 3.29 1.66 1.41", "Mo 0.92 1.13 1.76", "P 2.34 5.96 2.08", "Mo 6.44 5.56 2.21", "P 0.84 3.34 2.68", "Mo 4.87 2.87 2.85", "P 5.67 0.62 3.33", "Mo 3.28 0.18 3.44", "P 4.81 5.04 3.97", "Mo 2.42 4.58 4.08", "P 3.25 2.34 4.59", "Mo 0.83 1.90 4.70", "P 2.38 6.75 5.22", "Mo 6.41 6.30 5.33", "P 0.82 4.06 5.86", "Mo 4.85 3.61 5.97", "P 5.70 1.35 6.51", "Mo 3.28 0.92 6.61", "P 4.82 5.78 7.12", "Mo 2.41 5.33 7.22", "P 3.25 3.09 7.75", "Mo 0.85 2.63 7.86", "P 1.67 0.38 8.36", "Mo 6.42 7.04 8.51", "P 0.81 4.78 9.00", "Mo 4.87 4.34 9.09", "P 5.68 2.12 9.66", "Mo 3.28 1.62 9.71", "Mo 2.42 6.04 10.34", "P 4.81 6.47 10.35", "Mo 0.87 3.34 10.94", "P 3.44 3.77 11.02", "P 1.53 1.09 11.35", "Mo 5.66 0.66 11.60", "P 0.75 5.45 12.04", "Mo 3.28 0.47 12.66", "P 2.25 2.77 13.07", "Mo 4.72 3.19 13.15", "P 3.85 5.44 13.68", "Mo 6.23 5.98 14.03", "P 4.80 1.14 14.35", "Mo 0.71 1.54 14.49", "P 6.31 3.77 14.95", "Mo 2.28 4.23 15.12", "P 1.48 6.48 15.61", "Mo 3.87 6.92 15.72", "P 2.34 2.07 16.24", "Mo 4.73 2.52 16.35", "P 3.90 4.76 16.87", "Mo 6.32 5.20 16.97", "P 4.76 0.35 17.49", "Mo 0.74 0.80 17.60", "P 6.33 3.05 18.13", "Mo 2.30 3.49 18.24", "P 1.45 5.75 18.78", "Mo 3.87 6.18 18.88", "P 2.32 1.32 19.39", "Mo 4.74 1.78 19.49", "P 3.90 4.01 20.02", "Mo 6.30 4.47 20.14", "P 5.48 6.72 20.63", "Mo 0.73 0.06 20.79", "P 6.34 2.33 21.27", "Mo 2.28 2.77 21.36", "P 1.47 4.99 21.93", "Mo 3.87 5.49 21.98", "Mo 4.73 1.06 22.61", "P 2.34 0.63 22.63", "Mo 6.28 3.76 23.21", "P 3.71 3.33 23.29", "P 5.62 6.01 23.62", "Mo 1.49 6.44 23.87", "P 6.40 1.65 24.31"]}, "notes_on_the_results": {"doubts": ["In r²SCAN and RPBE the cleaved cell is spin-polarised."]}, "run_times": ["search for the boundary's low forms, on the learned potential NEP89 (in LAMMPS) and the learned potential PET-MAD, 2 runs: 815 to 857 s each on 16 vCPUs (AMD EPYC, Intel Xeon).", "r²SCAN relaxation of the bulk, in our DFT code (2 atoms): 25 s on 16 vCPUs (AMD EPYC).", "r²SCAN relaxation of one form of the boundary, with single points of it and of the perfect crystal, in our DFT code, 4 runs (76 atoms): 297 to 706 s each on 16 vCPUs (AMD EPYC, Intel Xeon).", "r²SCAN relaxation of one form of the boundary, with single points of it and of the perfect crystal, in our DFT code, 2 runs (152 atoms): 387 to 626 s each on 32 vCPUs (AMD EPYC, AMD EPYC 9755).", "r²SCAN single points of the bicrystal and the perfect crystal, in our DFT code (76 atoms): 504 s on 16 vCPUs (AMD EPYC).", "search for the weakest cut, on the learned potential PET-MAD (76 atoms): 99 s on 16 vCPUs (AMD EPYC).", "r²SCAN relaxation and single point of the cleaved cell, in our DFT code, 2 runs (76 atoms): 2,579 to 5,475 s each on 16 vCPUs (AMD EPYC, Intel Xeon).", "PBEsol relaxation of the bulk, in our DFT code (2 atoms): 21 s on 16 vCPUs (AMD EPYC).", "PBEsol single points of the bicrystal and the perfect crystal, in our DFT code (76 atoms): 20 s on one H100.", "PBEsol single point of the cleaved cell, in our DFT code (76 atoms): 35 s on one H100.", "RPBE relaxation of the bulk, in our DFT code (2 atoms): 25 s on 16 vCPUs (AMD EPYC).", "RPBE single points of the bicrystal and the perfect crystal, in our DFT code (76 atoms): 24 s on one H100.", "RPBE single point of the cleaved cell, in our DFT code (76 atoms): 25 s on one H100.", "r²SCAN single points of the bicrystal and the perfect crystal, in our DFT code, 2 runs (152 atoms): 70 to 90 s each on one H100.", "search for the perfect crystal's weakest flat cut, on the learned potential PET-MAD (46 atoms): 36 s on 8 vCPUs (AMD EPYC).", "r²SCAN relaxation and single point of the cleaved cell, in our DFT code (46 atoms): 84 s on one H100."]}